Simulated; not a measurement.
{"material": "Ia-3 Lu₂O₃(110) on F-43m AlSb(110)", "family": "junctions of semiconductors and insulators", "design": {"substrate": "AlSb", "film": "Lu2O3", "fit": 1}, "method": "One abrupt interface between two stoichiometric slabs in vacuum, at 0 K, with the film strained to the substrate. Indices are on the axes of each space group's standard setting. Each crystal was relaxed beforehand in r²SCAN+rVV10 in VASP. The learned potential PET-MAD ranked its faces and endings, and with D3 chose the arrangement, and but for magnetic metals and some other magnets set the film's thinning and inner displacements and each slab's far face, which DFT holds as they are. r²SCAN+rVV10 in our DFT code (PAW, 480 eV, dipole correction) relaxed up to 6 Å on each side of the interface, and the same atoms of each slab alone, for up to three pairs of endings. The values are those of the pair with the highest work of separation less the cost of its two cuts, which is the potential's less what the bare slabs gain in DFT. Band edges are those of the unstrained bulk crystals in HSE06, plus any spin–orbit shift from r²SCAN in VASP, lined up by the atoms' potentials in each slab's middle, and followed to the interface along any field there.", "check_against_measurements": {"summary": "The valence offsets were compared with published measurements on 103 pairs, whatever face was measured, and the conduction offsets on 40, many of them derived from measured gaps. They were 0.91 and 0.93 eV off (root mean square). Half of the valence offsets were within 0.38 eV, but 19 missed by over 1 eV, and the worst by 3.9 eV. Sorted afterwards, those with a face that is said to be made neutral by a partly filled plane, or with a warning of a field, did no better than predicting no change, and those with a gap of over 6 eV were about 1.2 eV off. The work and the dipole are unchecked. About a fifth of the library was added after this comparison: most of its magnets, ordered alloys and semimetals, every crystal of over 24 atoms, and those with Pr, Nd or a noble gas.", "properties": {"valence offset": {"bar": "missed, with a mean error in a change of 0.92 eV, against a bar of 0.35 and 1.76 for predicting no change", "least_change_taken_as_resolved": "0.95 eV"}, "conduction offset": {"bar": "missed, with a mean error in a change of 0.70 eV, against a bar of 0.35 and 1.42 for predicting no change", "least_change_taken_as_resolved": "0.95 eV"}}}, "warnings": ["The 4f electrons of Lu are held in the core, as for a trivalent atom, by pslibrary's PAW files with an added f projector that was set by agreement with VASP.", "Only those faces of Lu₂O₃ that have small cells were tried, so it may have one of lower energy.", "Nothing tests how far the two crystals would react in time, or whether this interface could be grown. Other faces, endings or oxygen contents can give very different values."], "caution": "Some of these results are doubtful; see the notes after them.", "substrate": {"formula": "AlSb", "space_group": "F-43m", "face": "(110)", "cells_in_the_ending": 1, "outer_planes_before_relaxing": "AlSb, AlSb at 2.2 Å", "on_the_relaxed_bare_face": "each element's outermost atom lies at a depth of 0.0 Å for Sb and 0.8 Å for Al", "hse06_gap_eV": 1.55, "r2scan_rvv10_gap_without_spin_orbit_coupling_eV": 1.45, "spin_orbit_coupling_included": true, "bare_ionisation_energy_eV": 5.07, "bare_electron_affinity_eV": 3.51}, "film": {"formula": "Lu2O3", "space_group": "Ia-3", "face": "(110)", "cells_in_the_ending": 1, "outer_planes_before_relaxing": "LuO₃, Lu₃O₂ at 0.4 Å, O at 0.6 Å, Lu₃O₃ at 2.0 Å", "on_the_relaxed_bare_face": "each element's outermost atom lies at a depth of 0.0 Å for O and 0.2 Å for Lu", "note": "The lattice lengths are the unstrained crystal's, and the bare levels the strained film's.", "hse06_gap_eV": 5.72, "r2scan_rvv10_gap_without_spin_orbit_coupling_eV": 4.64, "spin_orbit_coupling_included": true, "bare_ionisation_energy_eV": 6.28, "bare_electron_affinity_eV": 0.57}, "fit": "2 cells of Lu₂O₃(110) on 6 of AlSb(110), with [001] along [1-1-1], in 161.3 Å² and 332 atoms; the film is strained by +4.3% and +4.3% in the plane and −3.2% along its normal", "values": {"valence_offset_eV": -3.29, "conduction_offset_eV": 0.87, "work_of_separation_J_per_m2": 0.86, "shortest_distance_across_A": 1.77, "interface_dipole_eV": -2.08, "alignment": "straddling (type I), with the lower conduction edge in AlSb and the higher valence edge in AlSb"}, "standard_errors": {}, "definitions": {"valence_offset_eV": "The film's valence edge less the substrate's.", "conduction_offset_eV": "The film's conduction edge less the substrate's.", "work_of_separation_J_per_m2": "The energy to part the interface into two relaxed slabs, with the film still strained.", "shortest_distance_across_A": "The shortest distance between an atom of the substrate and one of the film.", "interface_dipole_eV": "How far joining raises the film's levels against the substrate's, from where a common vacuum level puts them."}, "search": ["the learned potential PET-MAD, with D3's dispersion, relaxed 64 placings of 2 pairs of endings, and has a work of separation of 0.92 J/m² for this one", "AlSb ends, before relaxing and in one cell of its face, in AlSb, AlSb at 2.2 Å", "Lu₂O₃ ends, before relaxing and in one cell of its face, in LuO₃, Lu₃O₂ at 0.4 Å, O at 0.6 Å, Lu₃O₃ at 2.0 Å"], "other_endings": ["in the same DFT with Lu₂O₃ ending in Lu₃O₃, LuO₃ at 0.4 Å, LuO₃ at 1.8 Å, Lu₃O₂ at 2.2 Å, which ranks 0.04 J/m² behind: valence offset −2.65 eV, conduction offset +1.52 eV, dipole −1.59 eV and work of separation 0.82 J/m², with a bare ionisation energy of 6.12 eV for Lu₂O₃ and O–Al nearest across (its joined cell's furthest atom, of Al, moved 0.98 Å)"], "bonding": "shortest distance across 1.77 Å (O–Al, the film's atom first); contacts within 1.17 times their covalent radii and 0.7 Å of both atoms' shortest: O–Al 2.5 per nm² at 1.77–1.86 Å, Lu–Sb 5.6 per nm² at 2.91–3.63 Å, Lu–Al 1.2 per nm² at 3.31–3.54 Å", "structure": {"cell_A": [[8.719, 6.165, 0.0], [-8.719, 12.33, 0.0], [0.0, 0.0, 53.76]], "symbols": "Al Sb Al Sb Al Sb Al Sb Al Sb Al Sb Al Sb Al Sb Al Sb Al Sb Al Sb Al Sb Al Sb Al Sb Al Sb Al Sb Al Sb Al Sb Al Sb Al Sb Al Sb Al Sb Al Sb Al Sb Al Sb Al Sb Al Sb Al Sb Al Sb Al Sb Al Sb Al Sb Al Sb Al Sb Al Sb Al Sb Al Sb Al Sb Al Sb Al Sb Al Sb Al Sb Al Sb Al Sb Al Sb Al Sb Al Sb Al Sb Al Sb Al Sb Al Sb Al Sb Al Sb Al Sb Al Sb Al Sb Al Sb Al Sb Al Sb Al Sb Al Sb Al Sb Al Sb Al Sb Al Sb Al Sb Lu O O O Lu Lu O O O Lu O Lu O O Lu Lu O O Lu O Lu O O O Lu Lu O O O Lu O Lu O O Lu Lu O O Lu O Lu O O O Lu Lu O O O Lu O Lu O O Lu Lu O O Lu O Lu O O O Lu Lu O O O Lu O Lu O O Lu Lu O O Lu O Lu O O O Lu Lu O O O Lu O Lu O O Lu Lu O O Lu O Lu O O O Lu Lu O O O Lu O Lu O O Lu Lu O O Lu O Lu O O O Lu Lu O O O Lu O Lu O O Lu Lu O O Lu O Lu O O O Lu Lu O O O Lu O Lu O O Lu Lu O O Lu O Lu O O O Lu Lu O O O Lu O Lu O O Lu Lu O O Lu O Lu O O O Lu Lu O O O Lu O Lu O O Lu Lu O O Lu O", "substrate_atoms": 132, "positions_from_the_learned_potential_A": [[-4.37, 6.65, 7.37], [-2.18, 7.9, 6.56], [-2.18, 9.22, 8.88], [-4.36, 10.77, 9.02], [-4.36, 6.19, 11.18], [-2.18, 7.74, 11.14], [-2.18, 9.25, 13.34], [-4.36, 10.79, 13.34], [-4.36, 6.17, 15.52], [-2.18, 7.71, 15.52], [-2.18, 9.25, 17.7], [-4.36, 10.79, 17.7], [4.36, 12.33, 19.88], [-2.18, 7.71, 19.88], [-2.18, 9.25, 22.06], [-4.36, 10.79, 22.06], [4.35, 12.3, 24.26], [-2.19, 7.64, 24.18], [-2.22, 9.21, 26.31], [-4.39, 10.74, 26.23], [-4.28, 6.4, 28.62], [-2.18, 8.0, 28.64], [-4.37, 12.82, 7.37], [-2.18, 14.06, 6.56], [-2.18, 15.39, 8.88], [4.36, 4.61, 9.02], [-4.36, 12.35, 11.18], [-2.18, 13.9, 11.14], [-2.18, 15.41, 13.34], [4.36, 4.62, 13.34], [-4.36, 12.33, 15.52], [-2.18, 13.87, 15.52], [-2.18, 15.41, 17.7], [4.36, 4.62, 17.7], [-4.36, 12.33, 19.88], [-2.18, 13.87, 19.88], [-2.18, 15.41, 22.06], [4.36, 4.62, 22.06], [-4.37, 12.41, 24.15], [-2.21, 13.97, 24.31], [-2.32, 15.49, 26.58], [4.3, 4.78, 26.78], [-4.34, 12.79, 27.83], [-2.07, 13.82, 28.74], [-0.01, 0.49, 7.37], [2.18, 1.73, 6.56], [2.18, 3.06, 8.88], [0.0, 4.61, 9.02], [-0.0, 0.02, 11.18], [2.18, 1.57, 11.14], [2.18, 3.08, 13.34], [0.0, 4.62, 13.34], [-0.0, 0.0, 15.52], [2.18, 1.54, 15.52], [2.18, 3.08, 17.7], [-0.0, 4.62, 17.7], [8.72, 6.17, 19.88], [2.18, 1.54, 19.88], [2.18, 3.08, 22.06], [0.0, 4.62, 22.06], [8.68, 6.15, 24.3], [2.14, 1.55, 24.22], [2.3, 3.1, 26.4], [0.03, 4.58, 26.42], [0.04, 18.44, 28.83], [2.17, 1.63, 28.62], [-0.01, 6.65, 7.37], [2.18, 7.9, 6.56], [2.18, 9.22, 8.88], [0.0, 10.77, 9.02], [-0.0, 6.19, 11.18], [2.18, 7.74, 11.14], [2.18, 9.25, 13.34], [-0.0, 10.79, 13.34], [-0.0, 6.17, 15.52], [2.18, 7.71, 15.52], [2.18, 9.25, 17.7], [-0.0, 10.79, 17.7], [-0.0, 6.17, 19.88], [2.18, 7.71, 19.88], [2.18, 9.25, 22.06], [-0.0, 10.79, 22.06], [0.03, 6.15, 24.24], [2.25, 7.64, 24.21], [2.28, 9.24, 26.33], [0.0, 10.61, 26.09], [0.02, 6.74, 27.94], [1.97, 8.3, 28.76], [-0.01, 12.82, 7.37], [2.18, 14.06, 6.56], [2.18, 15.39, 8.88], [0.0, 16.94, 9.02], [-0.0, 12.35, 11.18], [2.18, 13.9, 11.14], [2.18, 15.41, 13.34], [-0.0, 16.95, 13.34], [-0.0, 12.33, 15.52], [2.18, 13.87, 15.52], [2.18, 15.41, 17.7], [-0.0, 16.95, 17.7], [-0.0, 12.33, 19.88], [2.18, 13.87, 19.88], [2.18, 15.41, 22.06], [-0.0, 16.95, 22.06], [-0.06, 12.41, 24.15], [2.18, 13.86, 24.19], [2.09, 15.47, 26.31], [-0.07, 16.98, 26.53], [-0.02, 12.6, 27.7], [2.08, 13.93, 28.39], [4.35, 6.65, 7.37], [6.54, 7.9, 6.56], [6.54, 9.22, 8.88], [4.36, 10.77, 9.02], [4.36, 6.19, 11.18], [6.54, 7.74, 11.14], [6.54, 9.25, 13.34], [4.36, 10.79, 13.34], [4.36, 6.17, 15.52], [6.54, 7.71, 15.52], [6.54, 9.25, 17.7], [4.36, 10.79, 17.7], [4.36, 6.17, 19.88], [6.54, 7.71, 19.88], [6.54, 9.25, 22.06], [4.36, 10.79, 22.06], [4.39, 6.01, 24.39], [6.5, 7.69, 24.23], [6.52, 9.21, 26.43], [4.41, 10.85, 26.51], [3.95, 6.85, 29.75], [6.47, 7.72, 28.6], [-0.99, 3.82, 47.04], [1.99, 7.53, 47.11], [3.48, 13.41, 47.2], [-0.98, 5.99, 47.02], [-3.17, 6.47, 46.89], [-7.58, 12.56, 46.88], [-2.87, 8.57, 46.76], [5.71, 10.32, 46.83], [-0.55, 1.64, 46.95], [-4.95, 9.36, 46.75], [-6.26, 13.61, 45.67], [0.56, 6.46, 45.63], [0.4, 4.13, 45.5], [4.89, 7.74, 45.37], [-1.83, 9.8, 45.42], [2.57, 12.78, 45.35], [0.22, 8.68, 45.2], [-4.01, 6.06, 44.97], [4.57, 9.91, 45.08], [-5.99, 8.84, 44.97], [-7.39, 13.07, 43.69], [-2.86, 8.67, 43.67], [-0.49, 6.12, 43.71], [-0.82, 1.59, 43.55], [-0.4, 3.78, 43.48], [-4.7, 9.95, 43.51], [-2.6, 4.1, 43.46], [1.74, 2.86, 43.33], [3.35, 9.08, 43.32], [-2.67, 6.47, 43.3], [2.59, 6.02, 42.05], [-1.62, 9.52, 41.96], [-8.11, 11.97, 41.97], [4.44, 12.04, 41.84], [0.43, 6.67, 41.74], [4.78, 9.76, 41.74], [5.13, 7.48, 41.64], [0.24, 4.46, 41.51], [2.48, 3.83, 41.52], [-1.74, 7.33, 41.43], [-5.18, 9.97, 40.2], [-2.52, 4.26, 40.17], [7.82, 7.38, 40.16], [3.45, 9.24, 40.04], [-7.47, 12.65, 39.99], [-3.15, 6.46, 39.99], [1.67, 2.51, 39.94], [1.38, 7.25, 39.82], [-5.01, 7.77, 39.81], [-0.52, 3.37, 39.78], [-1.86, 7.5, 38.55], [4.97, 9.55, 38.45], [-3.91, 10.33, 38.47], [0.57, 4.68, 38.34], [2.61, 12.84, 38.24], [6.97, 6.68, 38.24], [4.64, 11.75, 38.14], [-8.32, 12.27, 38.01], [0.24, 6.88, 38.02], [-1.65, 2.76, 37.93], [-2.99, 6.9, 36.7], [1.5, 2.49, 36.66], [3.83, 9.19, 36.66], [-5.18, 7.76, 36.54], [-4.76, 9.95, 36.49], [-0.36, 3.81, 36.49], [1.76, 7.19, 36.44], [-2.61, 9.05, 36.32], [-0.98, 6.0, 36.31], [-7.05, 12.63, 36.28], [-1.76, 2.95, 34.94], [2.73, 12.59, 34.92], [-3.67, 5.81, 34.92], [0.08, 8.94, 34.8], [4.75, 9.76, 34.7], [0.41, 6.67, 34.73], [0.76, 4.39, 34.62], [-4.15, 10.61, 34.48], [6.85, 6.94, 34.54], [2.62, 10.39, 34.43], [-0.74, 3.86, 33.07], [1.84, 7.24, 33.06], [3.56, 13.38, 33.04], [-0.9, 6.1, 32.99], [-3.08, 6.47, 32.98], [-7.42, 12.68, 32.95], [-2.75, 8.69, 32.85], [5.63, 10.38, 32.63], [-0.64, 1.55, 32.65], [-4.85, 9.66, 32.58], [-6.06, 13.65, 31.69], [0.69, 6.48, 31.43], [0.67, 4.3, 31.53], [4.7, 7.68, 31.22], [-1.8, 9.75, 31.3], [2.71, 3.55, 31.2], [-0.08, 8.48, 31.42], [4.47, 11.96, 30.28], [4.37, 9.94, 31.0], [-6.05, 8.86, 31.06], [-0.99, 13.06, 47.04], [-6.73, 10.61, 47.11], [3.48, 4.16, 47.2], [-0.98, 15.24, 47.02], [-3.17, 15.72, 46.89], [1.14, 9.48, 46.88], [5.85, 5.48, 46.76], [-3.01, 13.4, 46.83], [-0.55, 10.89, 46.95], [3.77, 6.28, 46.75], [2.46, 10.52, 45.67], [0.56, 15.71, 45.63], [0.4, 13.38, 45.5], [-3.83, 10.82, 45.37], [6.88, 6.72, 45.42], [2.57, 3.54, 45.35], [0.22, 17.93, 45.2], [-4.01, 15.31, 44.97], [-4.15, 12.99, 45.08], [2.73, 5.76, 44.97], [1.32, 9.98, 43.69], [5.86, 5.59, 43.67], [-0.49, 15.37, 43.71], [-0.82, 10.84, 43.55], [-0.4, 13.03, 43.48], [4.02, 6.87, 43.51], [-2.6, 13.35, 43.46], [1.74, 12.11, 43.33], [-5.37, 12.16, 43.32], [-2.67, 15.72, 43.3], [-6.13, 9.11, 42.05], [7.1, 6.43, 41.96], [0.61, 8.89, 41.97], [-4.28, 15.12, 41.84], [0.43, 15.92, 41.74], [-3.93, 12.84, 41.74], [-3.59, 10.56, 41.64], [0.24, 13.7, 41.51], [2.48, 13.08, 41.52], [-1.74, 16.57, 41.43], [3.54, 6.89, 40.2], [-2.52, 13.51, 40.17], [-0.9, 10.46, 40.16], [-5.27, 12.32, 40.04], [1.25, 9.57, 39.99], [-3.15, 15.7, 39.99], [1.67, 11.75, 39.94], [1.38, 16.5, 39.82], [3.71, 4.69, 39.81], [-0.52, 12.62, 39.78], [-1.86, 16.75, 38.55], [-3.75, 12.64, 38.45], [4.81, 7.25, 38.47], [0.57, 13.93, 38.34], [2.61, 3.59, 38.24], [-1.75, 9.76, 38.24], [-4.08, 14.84, 38.14], [0.4, 9.18, 38.01], [0.24, 16.13, 38.02], [-1.65, 12.01, 37.93], [-2.99, 16.14, 36.7], [1.5, 11.74, 36.66], [-4.89, 12.27, 36.66], [3.54, 4.68, 36.54], [3.96, 6.86, 36.49], [-0.36, 13.06, 36.49], [-6.96, 10.28, 36.44], [6.11, 5.97, 36.32], [-0.98, 15.25, 36.31], [1.67, 9.55, 36.28], [-1.76, 12.17, 35.05], [2.74, 3.35, 34.95], [-3.76, 15.06, 34.97], [0.08, 18.23, 34.81], [-3.92, 12.84, 34.75], [0.42, 15.94, 34.69], [0.8, 13.67, 34.62], [4.6, 7.53, 34.47], [-1.91, 10.02, 34.53], [-6.12, 13.47, 34.44], [-0.81, 13.08, 33.15], [-7.01, 10.54, 32.96], [3.46, 4.29, 33.14], [-0.88, 15.42, 32.97], [-3.07, 15.72, 32.94], [1.13, 9.54, 32.86], [6.02, 5.64, 32.87], [-2.96, 13.44, 32.84], [-0.7, 10.87, 32.75], [3.84, 6.39, 32.8], [2.54, 10.61, 31.64], [0.66, 15.59, 31.31], [0.5, 13.44, 31.53], [-3.66, 10.97, 31.35], [6.94, 6.66, 31.27], [2.5, 12.86, 31.26], [-0.16, 17.72, 30.48], [-3.93, 15.31, 31.08], [-4.11, 13.14, 31.11], [3.0, 5.72, 30.73]], "relaxed_positions_A": [[-4.37, 6.65, 7.37], [-2.18, 7.9, 6.56], [-2.18, 9.22, 8.88], [-4.36, 10.77, 9.02], [-4.36, 6.19, 11.18], [-2.18, 7.74, 11.14], [-2.18, 9.25, 13.34], [-4.36, 10.79, 13.34], [-4.36, 6.17, 15.52], [-2.18, 7.71, 15.52], [-2.18, 9.25, 17.7], [-4.36, 10.79, 17.7], [4.36, 12.33, 19.88], [-2.18, 7.71, 19.88], [-2.18, 9.25, 22.06], [-4.36, 10.79, 22.06], [4.34, 12.29, 24.27], [-2.19, 7.64, 24.19], [-2.21, 9.22, 26.31], [-4.39, 10.74, 26.27], [-4.31, 6.4, 28.64], [-2.18, 7.98, 28.67], [-4.37, 12.82, 7.37], [-2.18, 14.06, 6.56], [-2.18, 15.39, 8.88], [4.36, 4.61, 9.02], [-4.36, 12.35, 11.18], [-2.18, 13.9, 11.14], [-2.18, 15.41, 13.34], [4.36, 4.62, 13.34], [-4.36, 12.33, 15.52], [-2.18, 13.87, 15.52], [-2.18, 15.41, 17.7], [4.36, 4.62, 17.7], [-4.36, 12.33, 19.88], [-2.18, 13.87, 19.88], [-2.18, 15.41, 22.06], [4.36, 4.62, 22.06], [-4.36, 12.4, 24.16], [-2.2, 13.96, 24.3], [-2.31, 15.51, 26.53], [4.32, 4.82, 26.77], [-4.33, 12.79, 27.86], [-2.08, 13.89, 28.74], [-0.01, 0.49, 7.37], [2.18, 1.73, 6.56], [2.18, 3.06, 8.88], [0.0, 4.61, 9.02], [-0.0, 0.02, 11.18], [2.18, 1.57, 11.14], [2.18, 3.08, 13.34], [0.0, 4.62, 13.34], [0.0, 0.0, 15.52], [2.18, 1.54, 15.52], [2.18, 3.08, 17.7], [0.0, 4.62, 17.7], [8.72, 6.17, 19.88], [2.18, 1.54, 19.88], [2.18, 3.08, 22.06], [0.0, 4.62, 22.06], [8.69, 6.16, 24.3], [2.15, 1.55, 24.23], [2.33, 3.11, 26.4], [0.05, 4.58, 26.44], [0.04, 18.49, 28.88], [2.19, 1.65, 28.66], [-0.01, 6.65, 7.37], [2.18, 7.9, 6.56], [2.18, 9.22, 8.88], [0.0, 10.77, 9.02], [-0.0, 6.19, 11.18], [2.18, 7.74, 11.14], [2.18, 9.25, 13.34], [0.0, 10.79, 13.34], [0.0, 6.17, 15.52], [2.18, 7.71, 15.52], [2.18, 9.25, 17.7], [0.0, 10.79, 17.7], [0.0, 6.17, 19.88], [2.18, 7.71, 19.88], [2.18, 9.25, 22.06], [0.0, 10.79, 22.06], [0.03, 6.16, 24.24], [2.25, 7.65, 24.22], [2.28, 9.23, 26.35], [0.01, 10.63, 26.14], [0.03, 6.71, 28.0], [1.98, 8.31, 28.82], [-0.01, 12.82, 7.37], [2.18, 14.06, 6.56], [2.18, 15.39, 8.88], [0.0, 16.94, 9.02], [-0.0, 12.35, 11.18], [2.18, 13.9, 11.14], [2.18, 15.41, 13.34], [0.0, 16.95, 13.34], [0.0, 12.33, 15.52], [2.18, 13.87, 15.52], [2.18, 15.41, 17.7], [0.0, 16.95, 17.7], [0.0, 12.33, 19.88], [2.18, 13.87, 19.88], [2.18, 15.41, 22.06], [0.0, 16.95, 22.06], [-0.04, 12.4, 24.16], [2.18, 13.87, 24.19], [2.07, 15.47, 26.29], [-0.07, 17.01, 26.57], [-0.02, 12.59, 27.79], [2.07, 13.95, 28.4], [4.35, 6.65, 7.37], [6.54, 7.9, 6.56], [6.54, 9.22, 8.88], [4.36, 10.77, 9.02], [4.36, 6.19, 11.18], [6.54, 7.74, 11.14], [6.54, 9.25, 13.34], [4.36, 10.79, 13.34], [4.36, 6.17, 15.52], [6.54, 7.71, 15.52], [6.54, 9.25, 17.7], [4.36, 10.79, 17.7], [4.36, 6.17, 19.88], [6.54, 7.71, 19.88], [6.54, 9.25, 22.06], [4.36, 10.79, 22.06], [4.39, 6.03, 24.37], [6.51, 7.69, 24.23], [6.53, 9.22, 26.42], [4.41, 10.84, 26.53], [4.0, 6.87, 29.76], [6.52, 7.85, 28.68], [-0.98, 3.82, 47.0], [2.0, 7.53, 47.06], [3.49, 13.41, 47.16], [-0.97, 5.99, 46.98], [-3.16, 6.48, 46.84], [-7.57, 12.56, 46.83], [-2.86, 8.57, 46.72], [5.72, 10.32, 46.79], [-0.54, 1.64, 46.9], [-4.94, 9.36, 46.7], [-6.25, 13.61, 45.62], [0.57, 6.46, 45.59], [0.41, 4.13, 45.45], [4.9, 7.74, 45.32], [-1.82, 9.81, 45.37], [2.58, 12.79, 45.31], [0.23, 8.68, 45.16], [-4.0, 6.06, 44.92], [4.58, 9.91, 45.03], [-5.98, 8.84, 44.92], [-7.38, 13.07, 43.65], [-2.85, 8.67, 43.62], [-0.48, 6.12, 43.66], [-0.81, 1.59, 43.5], [-0.39, 3.78, 43.44], [-4.69, 9.96, 43.46], [-2.59, 4.1, 43.42], [1.75, 2.86, 43.29], [3.36, 9.08, 43.28], [-2.66, 6.47, 43.26], [2.6, 6.02, 42.01], [-1.61, 9.52, 41.92], [-8.1, 11.98, 41.93], [4.45, 12.04, 41.8], [0.44, 6.68, 41.7], [4.79, 9.76, 41.7], [5.14, 7.48, 41.6], [0.25, 4.46, 41.47], [2.49, 3.84, 41.48], [-1.73, 7.33, 41.39], [-5.17, 9.97, 40.16], [-2.52, 4.26, 40.12], [7.83, 7.38, 40.12], [3.46, 9.24, 40.0], [-7.46, 12.65, 39.95], [-3.14, 6.46, 39.95], [1.68, 2.51, 39.9], [1.39, 7.25, 39.78], [-5.0, 7.77, 39.77], [-0.51, 3.37, 39.73], [-1.85, 7.5, 38.51], [4.98, 9.55, 38.41], [-3.9, 10.33, 38.42], [0.57, 4.68, 38.29], [2.62, 12.84, 38.2], [6.98, 6.68, 38.19], [4.65, 11.76, 38.1], [-8.31, 12.27, 37.97], [0.25, 6.88, 37.98], [-1.64, 2.77, 37.88], [-2.98, 6.9, 36.66], [1.51, 2.5, 36.62], [3.84, 9.19, 36.61], [-5.17, 7.76, 36.49], [-4.75, 9.95, 36.44], [-0.35, 3.82, 36.44], [1.77, 7.2, 36.39], [-2.6, 9.05, 36.27], [-0.97, 6.0, 36.27], [-7.04, 12.63, 36.23], [-1.75, 2.97, 34.92], [2.74, 12.58, 34.91], [-3.68, 5.81, 34.92], [0.09, 8.94, 34.78], [4.76, 9.76, 34.68], [0.42, 6.67, 34.71], [0.76, 4.4, 34.62], [-4.12, 10.62, 34.48], [6.86, 6.95, 34.52], [2.63, 10.39, 34.43], [-0.73, 3.87, 33.07], [1.84, 7.24, 33.07], [3.58, 13.37, 33.06], [-0.91, 6.09, 33.01], [-3.08, 6.46, 32.98], [-7.44, 12.67, 32.93], [-2.75, 8.7, 32.85], [5.62, 10.4, 32.64], [-0.65, 1.55, 32.68], [-4.83, 9.65, 32.59], [-6.06, 13.68, 31.72], [0.7, 6.49, 31.47], [0.7, 4.32, 31.59], [4.72, 7.69, 31.27], [-1.78, 9.74, 31.3], [2.72, 3.56, 31.23], [-0.08, 8.48, 31.48], [4.45, 11.98, 30.3], [4.37, 9.95, 31.01], [-6.04, 8.83, 31.13], [-0.98, 13.07, 47.0], [-6.72, 10.61, 47.06], [3.49, 4.16, 47.16], [-0.97, 15.24, 46.98], [-3.16, 15.72, 46.84], [1.15, 9.48, 46.83], [5.86, 5.48, 46.72], [-3.0, 13.4, 46.79], [-0.54, 10.89, 46.9], [3.78, 6.28, 46.7], [2.47, 10.52, 45.62], [0.57, 15.71, 45.59], [0.41, 13.38, 45.45], [-3.82, 10.82, 45.32], [6.89, 6.72, 45.37], [2.58, 3.54, 45.31], [0.23, 17.93, 45.16], [-4.0, 15.31, 44.92], [-4.14, 12.99, 45.03], [2.74, 5.76, 44.92], [1.33, 9.99, 43.65], [5.87, 5.59, 43.62], [-0.48, 15.37, 43.66], [-0.81, 10.84, 43.5], [-0.39, 13.03, 43.44], [4.03, 6.87, 43.46], [-2.59, 13.35, 43.42], [1.75, 12.11, 43.29], [-5.36, 12.16, 43.28], [-2.66, 15.72, 43.26], [-6.12, 9.11, 42.01], [7.11, 6.44, 41.92], [0.62, 8.89, 41.93], [-4.27, 15.12, 41.8], [0.44, 15.92, 41.7], [-3.92, 12.84, 41.7], [-3.58, 10.56, 41.6], [0.25, 13.7, 41.47], [2.49, 13.08, 41.48], [-1.73, 16.58, 41.39], [3.55, 6.89, 40.16], [-2.52, 13.51, 40.12], [-0.89, 10.47, 40.12], [-5.26, 12.32, 40.0], [1.26, 9.57, 39.95], [-3.14, 15.71, 39.95], [1.68, 11.76, 39.9], [1.39, 16.5, 39.78], [3.72, 4.69, 39.77], [-0.51, 12.62, 39.73], [-1.85, 16.75, 38.51], [-3.74, 12.64, 38.41], [4.82, 7.25, 38.42], [0.57, 13.93, 38.29], [2.62, 3.59, 38.2], [-1.74, 9.76, 38.19], [-4.07, 14.84, 38.1], [0.41, 9.18, 37.97], [0.25, 16.13, 37.98], [-1.64, 12.01, 37.88], [-2.98, 16.14, 36.66], [1.51, 11.74, 36.62], [-4.88, 12.27, 36.61], [3.55, 4.68, 36.49], [3.97, 6.86, 36.44], [-0.35, 13.06, 36.44], [-6.95, 10.28, 36.39], [6.12, 5.97, 36.27], [-0.97, 15.25, 36.27], [1.68, 9.55, 36.23], [-1.76, 12.18, 35.02], [2.75, 3.34, 34.93], [-3.77, 15.05, 34.96], [0.1, 18.23, 34.78], [-3.92, 12.84, 34.72], [0.43, 15.94, 34.66], [0.8, 13.67, 34.62], [4.62, 7.54, 34.46], [-1.91, 10.03, 34.49], [-6.12, 13.46, 34.43], [-0.8, 13.09, 33.14], [-6.99, 10.54, 32.97], [3.48, 4.29, 33.15], [-0.87, 15.41, 32.98], [-3.07, 15.72, 32.95], [1.13, 9.55, 32.87], [6.03, 5.65, 32.89], [-2.96, 13.46, 32.85], [-0.69, 10.87, 32.75], [3.84, 6.38, 32.8], [2.55, 10.6, 31.66], [0.7, 15.58, 31.34], [0.53, 13.44, 31.57], [-3.65, 10.98, 31.39], [6.93, 6.68, 31.31], [2.52, 12.85, 31.29], [-0.14, 17.78, 30.55], [-3.93, 15.31, 31.11], [-4.12, 13.16, 31.14], [3.05, 5.73, 30.76]], "largest_force_eV_per_A": 0.056}, "notes_on_the_results": {"known_limit": "Where our DFT code holds a lanthanide's 4f shell in the core, it uses pslibrary's PAW files with an added f projector. That projector was set by agreement with VASP, so a repeat in VASP isn't wholly independent. Our DFT code often warns that a k-mesh, which is shifted off Γ, lacks the crystal's symmetry. For 107 bulk crystals with that warning, the HSE06 gaps were within 0.1 eV of VASP's. Its effect on the slabs is untested. ", "warnings": ["In the slab of Lu₂O₃, the elements' potentials have shifted from the bulk's by amounts that differ by 0.39 eV, and their mean places its edges.", "The joined cell has rearranged, moving an atom of Al in AlSb by 1.4 Å, and another search could end elsewhere."]}, "run_times": ["structure search with the learned potential PET-MAD and D3 (332 atoms): 1,299 s on 16 vCPUs (AMD EPYC).", "r²SCAN+rVV10 potentials and edges of a bulk crystal in our DFT code (2 atoms): 8 s on 16 vCPUs (AMD EPYC).", "HSE06 band edges of a bulk crystal in our DFT code (2 atoms): 15 s on 16 vCPUs (AMD EPYC).", "r²SCAN+rVV10 potentials and edges of a bulk crystal in our DFT code (40 atoms): 13 s on 16 vCPUs (AMD EPYC).", "HSE06 band edges of a bulk crystal in our DFT code (40 atoms): 102 s on 60 vCPUs (AMD EPYC).", "r²SCAN+rVV10 relaxation of a slab in our DFT code, 3 runs (332 atoms): 6,573 to 8,646 s each on 60 vCPUs (Intel Xeon).", "r²SCAN+rVV10 single point of a slab in our DFT code, 2 runs (332 atoms): 1,680 to 1,713 s each on 60 vCPUs (Intel Xeon).", "r²SCAN+rVV10 relaxation of a slab in our DFT code (132 atoms): 87 s on 16 vCPUs (AMD EPYC).", "r²SCAN+rVV10 single point of a slab in our DFT code (132 atoms): 107 s on 16 vCPUs (Intel Xeon).", "r²SCAN+rVV10 relaxation of a slab in our DFT code, 2 runs (200 atoms): 3,837 to 8,673 s each on 16 vCPUs (Intel Xeon).", "r²SCAN+rVV10 single point of a slab in our DFT code, 2 runs (200 atoms): 567 to 749 s each on 16 vCPUs (Intel Xeon)."]}